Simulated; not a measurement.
{"formula": "NaCa3RhO6", "space_group": "R-3c", "property": "orbital make-up of the electronic states", "method": {"name": "r²SCAN, with Löwdin's projections of the states", "program": "our DFT code", "known_error": "In our tests on 61 crystals, our DFT code and VASP agreed within 0.05 eV on a centre and 1 point on a share nine times in ten, but another choice of orbitals often changes a share by 10 to 60% of itself, and typically moves a centre by 0.1 eV, or by 0.3 for an early metal's d and 0.7 for a metal's p."}, "notes": ["Our DFT code projects the states on free atoms' orbitals, made orthogonal by Löwdin's method, and our own script averages over energy, so counts and shares are approximate.", "A shell's centre is the mean energy of the middle 80% of its filled states, over all its element's atoms, and its marks are the means around their 10% and 90% points. Its count includes its share of the bonds, so a formally empty shell has one too.", "What a shell has below the lowest energy that is counted, as in the 2s bands of N, O and F, is left out, so its count can be short.", "Energies are from the valence-band top, and states are counted down to −12 eV. A shell may have gaps between its marks, so its centre is a mean and needn't be a level. Weight in a distant band can pull a mark far out, and the centre too.", "The shares of the highest filled and the lowest empty state are means over any states that are degenerate with them. Those within 0.3 eV can differ, since a flatter band nearby can outweigh that state.", "The rest of the states lies in shells that aren't named, such as most elements' outer s, or in no orbital, as between the atoms. Most metals' empty p shells aren't projected on, so their neighbours' counts and shares take in part of that weight.", "The empty d shell of Ca is projected on for the shares, and not for the counts.", "The d shell of Ca is wide enough to take in part of the neighbours' states, so its weight in the filled states can be too high.", "The remaining notes are on the crystal's structure and ground state.", "r²SCAN can choose the wrong magnetic order, or give one to a crystal that really has none."], "caution": "The crystal's structure or ground state is in some doubt; see the notes after the results.", "structure": {"cell": {"a": 9.174, "c": 11.124}, "sites": [["Na", "6a", 0, 0, 0.25], ["Ca", "18e", 0.3586, 0, 0.25], ["Rh", "6b", 0, 0, 0], ["O", "36f", 0.0304, 0.1898, 0.3997]], "relaxed_in": "r²SCAN", "starting_structure": "a guess, made by putting other elements into another crystal's structure, and relaxing or resizing it with learned potentials"}, "values": {"filled_shells": {"Rh 4d": {"electrons_per_atom": 6.7, "centre_eV": -4.37, "lower_mark_eV": -5.9, "upper_mark_eV": -0.5}, "O 2p": {"electrons_per_atom": 5.1, "centre_eV": -2.58, "lower_mark_eV": -5.2, "upper_mark_eV": -1.0}}, "shares_within_0.3_eV_of_the_valence_band_top_percent": {"O 2p": 46, "Rh 4d": 46, "Ca 3d": 4, "the rest": 3}, "shares_within_0.3_eV_of_the_conduction_band_bottom_percent": {"Rh 4d": 48, "O 2p": 46, "Ca 3d": 3, "the rest": 3}, "shares_of_the_highest_filled_state_percent": {"O 2p": 51, "Rh 4d": 43, "Ca 3d": 3, "the rest": 3}, "shares_of_the_lowest_empty_state_percent": {"Rh 4d": 47, "O 2p": 45, "Ca 3d": 4, "the rest": 4}}, "ground_state": {"method": "r²SCAN", "program": "our DFT code", "energy_above_hull_meV_per_atom": 0, "magnetic_order": "antiferromagnetic"}, "notes_on_the_results": {"notes": ["The remaining notes are on the crystal's structure and ground state.", "In its magnetic order, a distortion strains the crystal by up to 1.0% and shifts atoms by up to 0.05 Å, which is averaged out in the structure that is given.", "Without a U, the gap in r²SCAN of a compound with moments on an open d shell can be several times too narrow.", "The ground state leaves out spin–orbit coupling, which is strong on Rh, and can change or remove the moments, and with them the order and any gap."]}, "run_times": {"this_property": ["Our DFT code, r²SCAN single point with density of states, 2 runs (44 atoms, 80 k-points, 324-point k-mesh for the density of states, spin-polarised): 3.1 to 5.5 min each on 16 vCPUs.", "Of these, the runs added for the analysis of the shells (methods run: r²SCAN) used 88 vCPU-minutes.", "Of these, the runs added for the analysis of the band edges (methods run: r²SCAN) used 50 vCPU-minutes.", "A calculation may also rest on runs that weren't added for it."]}}